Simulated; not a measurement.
{"formula": "Nb2Ni2In", "space_group": "P4_2/mnm", "property": "plasma frequency and Fermi velocity", "method": {"name": "r²SCAN", "program": "The DFT code and BoltzTraP2 26.3.1", "known_error": "In our tests on 28 metals, its plasma frequencies missed the measured ones by 13% in the median and were mostly too high, most of all in the magnets Fe and FeSn, at 1.7 and 2.6 times the measured."}, "notes": ["BoltzTraP2 interpolated the bands from 3043 irreducible k-points. The sums over the Fermi surface are at 300 K, without spin–orbit coupling. The plasma frequency is Drude's, unscreened. All electrons are taken to have one mean free path λ, which isn't calculated. Correlations that make electrons heavier are left out."], "structure": {"cell": {"a": 6.896, "c": 6.426}, "sites": [["Nb", "4f", 0.1445, 0.1445, 0], ["Nb", "4g", 0.3058, 0.6942, 0], ["Ni", "8j", 0.3738, 0.3738, 0.1976], ["In", "4d", 0, 0.5, 0.25]], "relaxed_in": "r²SCAN", "starting_structure": "a guess, made by putting other elements into another crystal's structure, and relaxing or resizing it with learned potentials"}, "values": {"plasma_frequency_eV": 2.01, "rms_fermi_velocity_1e5_m_per_s": 2.0, "resistivity_times_mean_free_path_1e-16_ohm_m2": 26.9, "lowest_plasma_frequency_eV": 1.57, "highest_plasma_frequency_eV": 2.2, "resistivity_times_mean_free_path_along_best_axis_1e-16_ohm_m2": 23.3, "resistivity_times_mean_free_path_along_worst_axis_1e-16_ohm_m2": 38.5}, "ground_state": {"method": "r²SCAN", "program": "dft", "energy_above_hull_meV_per_atom": 0, "magnetic_order": "none"}, "notes_on_the_results": {"notes": ["The plasma frequency is 2.20 eV in the ab plane and 1.57 along c, with a root mean square of 2.01. On their own k-mesh, these sums have 0.59 states per eV and atom at the Fermi level.", "The resistivity times λ is 23.3 × 10⁻¹⁶ Ω m² in the ab plane and 38.5 along c, with a harmonic mean of 26.9."]}, "run_times": {"this_property": ["r²SCAN single point with band energies, 16 runs (20 atoms, 150 k-points): from 8 s (bands at 36 k-points) to 1.8 min (bands at 608 k-points) on 16 vCPUs, summing to 13 min.", "BoltzTraP2, band interpolation and Boltzmann transport, 6 runs (20 atoms): from 4 s (11 bands, 80 irreducible k-points) to 2.1 min (12 bands, 3,043 irreducible k-points) on 4 vCPUs (AMD EPYC), summing to 2.8 min.", "Together these used 3.7 vCPU-hours."]}}